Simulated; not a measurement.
{"formula": "MgMnCr4Se8", "space_group": "F-43m", "property": "orbital make-up of the electronic states", "method": {"name": "r²SCAN, with Löwdin's projections of the states", "program": "our DFT code", "known_error": "In our tests on 61 crystals, our DFT code and VASP agreed within 0.05 eV on a centre and 1 point on a share nine times in ten, but another choice of orbitals often changes a share by 10 to 60% of itself, and typically moves a centre by 0.1 eV, or by 0.3 for an early metal's d and 0.7 for a metal's p."}, "notes": ["Our DFT code projects the states on free atoms' orbitals, made orthogonal by Löwdin's method, and our own script averages over energy, so counts and shares are approximate.", "A shell's centre is the mean energy of the middle 80% of its filled states, over all its element's atoms, and its marks are the means around their 10% and 90% points. Its count includes its share of the bonds, so a formally empty shell has one too.", "Energies are from the valence-band top, and states are counted down to −12 eV, or −17 for Cr 3d and Se 4p. A shell may have gaps between its marks, so its centre is a mean and needn't be a level. Weight in a distant band can pull a mark far out, and the centre too.", "The shares of the highest filled and the lowest empty state are means over any states that are degenerate with them. Those within 0.3 eV can differ, since a flatter band nearby can outweigh that state.", "The rest of the states lies in shells that aren't named, such as most elements' outer s, or in no orbital, as between the atoms. Most metals' empty p shells aren't projected on, so their neighbours' counts and shares take in part of that weight.", "These states are calculated without spin–orbit coupling, which would split Se 4p.", "The remaining notes are on the crystal's structure and ground state.", "r²SCAN can choose the wrong magnetic order, or give one to a crystal that really has none."], "caution": "The crystal's structure or ground state is in some doubt; see the notes after the results.", "structure": {"cell": {"a": 10.688}, "sites": [["Mg", "4a", 0, 0, 0], ["Mn", "4c", 0.25, 0.25, 0.25], ["Cr", "16e", 0.6253, 0.6253, 0.6253], ["Se", "16e", 0.3859, 0.3859, 0.3859], ["Se", "16e", 0.8628, 0.8628, 0.8628]], "relaxed_in": "r²SCAN", "starting_structure": "a guess, made by putting other elements into another crystal's structure, and relaxing or resizing it with learned potentials"}, "values": {"filled_shells": {"Mn 3d": {"electrons_per_atom": 5.3, "centre_eV": -3.26, "lower_mark_eV": -4.4, "upper_mark_eV": -1.6}, "Cr 3d": {"electrons_per_atom": 4.7, "centre_eV": -2.22, "lower_mark_eV": -4.6, "upper_mark_eV": -1.1}, "Se 4p": {"electrons_per_atom": 4.8, "centre_eV": -2.89, "lower_mark_eV": -4.8, "upper_mark_eV": -1.0}}, "shares_within_0.3_eV_of_the_valence_band_top_percent": {"Se 4p": 79, "Cr 3d": 13, "Mn 3d": 6, "the rest": 3}, "shares_within_0.3_eV_of_the_conduction_band_bottom_percent": {"Cr 3d": 57, "Se 4p": 27, "the rest": 15}, "shares_of_the_highest_filled_state_percent": {"Se 4p": 89, "Mn 3d": 7, "Cr 3d": 1, "the rest": 3}, "shares_of_the_lowest_empty_state_percent": {"Cr 3d": 64, "Se 4p": 18, "the rest": 18}, "other_spins_edge_below_the_valence_band_top_eV": 0.58, "other_spins_edge_above_the_conduction_band_bottom_eV": 0.65, "top_and_bottom_have_opposite_spins": false}, "ground_state": {"method": "r²SCAN", "program": "our DFT code", "energy_above_hull_meV_per_atom": 0, "magnetic_order": "ferromagnetic"}, "notes_on_the_results": {"notes": ["The remaining notes are on the crystal's structure and ground state.", "The gap depends on the magnetic order: on the k-points of the final runs in r²SCAN, an order with opposed spins at +14.4 meV per Mn or Cr atom has a gap about 0.4 eV wider than the given order's.", "Without a U, the gap in r²SCAN of a compound with moments on an open d shell can be several times too narrow."]}, "run_times": {"this_property": ["Our DFT code, r²SCAN single point with density of states (14 atoms, 5×5×5 k-mesh, 9×9×9 k-mesh for the density of states, spin-polarised): 51 s on 16 vCPUs (AMD EPYC)."]}}